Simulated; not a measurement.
{"series": "Wet etching by OH⁻, with 3 further water molecules: Si–GeH₃, with H or F on the centre", "what_changes": "the number of F groups on the centre", "about": "These values are gathered from the members' own records, and the series may have further members that aren't given here. A pair of members is compared in the methods that have both. The methods disagree on it if two put it in opposite orders, each by more than any stated margin, and it's otherwise too close to tell if one is within that margin. Signs are counted likewise. A percentage is null where the mean size is within the margin. Agreement between methods doesn't show that they're right.", "quantities": [{"quantity": "the free-energy barrier at 25 °C, in kJ/mol, as the largest rise from the separate reactants, their complex or an intermediate", "methods_and_checks": ["Each cluster is a free molecule, whose name gives the bond that breaks after a dash, or as atoms 1 and 2 of its SMILES, and one step's rate isn't a film's etch rate. The functionals' values are def2-TZVPD single points by PySCF 2.15.1, in SMD water unless another continuum is named, on B3LYP-D4's structures, which a learned potential proposed, and with B3LYP-D4's vibrations. Any CCSD(T) is Psi4 1.11's DLPNO, with MP2's correction to the basis limit and ωB97M-V's solvation. The separate reactants are the cluster alone, and the etchant with its waters, each at 1 mol/L but for water, which is pure. Every method's barrier is along the path whose top is the lowest found by ωB97M-V, though it may start from a minimum beside that path, and every method's highest free energy is on that same path, which needn't be the lowest by the other methods. These calculations missed their check against measurements. ωB97M-V's barriers are 13 kJ/mol (17%) off on average for molecules in water, and order 49 of 53 clearly different pairs rightly, but its differences are about as far off as the measured ones are large. Against films' etch rates it's 27 kJ/mol (30%) off for Si, Ge and their compounds, and 44 (54%) too low for metals' oxides. It orders only 24 of 35 clear pairs of films rightly, and wrongly makes nitride faster than silica in dilute HF, and Ge slower than Si in H₂O₂.", "Water's own path also runs in such a bath, so a barrier above water's doesn't mean that this etchant slows the step."], "members": [{"member": "SiH₃–GeH₃", "note": "Associative.", "ωB97M-V": 52.7, "PBE0-D3(BJ)": 55.5, "r²SCAN-D4": 51.6, "LC-ωPBE-D3(BJ)": 58.7, "CCSD(T)": 58.2, "ωB97M-V in C-PCM": 45.9}, {"member": "SiH₂F–GeH₃", "note": "Associative. Its record lists a doubt.", "ωB97M-V": 30.3, "PBE0-D3(BJ)": 31.5, "r²SCAN-D4": 30.0, "LC-ωPBE-D3(BJ)": 31.9, "CCSD(T)": 32.4, "ωB97M-V in C-PCM": 38.3}, {"member": "SiHF₂–GeH₃", "note": "Associative. Its record lists a doubt.", "ωB97M-V": 37.4, "PBE0-D3(BJ)": 41.9, "r²SCAN-D4": 36.0, "LC-ωPBE-D3(BJ)": 51.2, "CCSD(T)": 45.6, "ωB97M-V in C-PCM": 39.8}, {"member": "SiF₃–GeH₃", "note": "Associative.", "ωB97M-V": 50.4, "PBE0-D3(BJ)": 50.6, "r²SCAN-D4": 46.8, "LC-ωPBE-D3(BJ)": 75.0, "CCSD(T)": 46.9, "ωB97M-V in C-PCM": 45.7}], "agreement": {"margin": 4.0, "all methods": {"on_each_member's_sign": {"agree": 4, "disagree": 0}, "on_each_pair's_order": {"agree": 3, "disagree": 1, "too_close_to_tell": 2}}, "PBE0-D3(BJ) against ωB97M-V": {"on_each_member's_sign": {"agree": 4, "disagree": 0}, "on_each_pair's_order": {"agree": 5, "disagree": 0, "too_close_to_tell": 1}, "mean_difference": 2.17, "mean_absolute_difference_as_percent_of_the_mean_size": 5.1, "mean_absolute_difference_in_changes_between_members_as_percent_of_their_mean_size": 18.1}, "r²SCAN-D4 against ωB97M-V": {"on_each_member's_sign": {"agree": 4, "disagree": 0}, "on_each_pair's_order": {"agree": 5, "disagree": 0, "too_close_to_tell": 1}, "mean_difference": -1.6, "mean_absolute_difference_as_percent_of_the_mean_size": 3.7, "mean_absolute_difference_in_changes_between_members_as_percent_of_their_mean_size": 12.7}, "LC-ωPBE-D3(BJ) against ωB97M-V": {"on_each_member's_sign": {"agree": 4, "disagree": 0}, "on_each_pair's_order": {"agree": 5, "disagree": 0, "too_close_to_tell": 1}, "mean_difference": 11.5, "mean_absolute_difference_as_percent_of_the_mean_size": 26.9, "mean_absolute_difference_in_changes_between_members_as_percent_of_their_mean_size": 95.8}, "CCSD(T) against ωB97M-V": {"on_each_member's_sign": {"agree": 4, "disagree": 0}, "on_each_pair's_order": {"agree": 4, "disagree": 0, "too_close_to_tell": 2}, "mean_difference": 3.08, "mean_absolute_difference_as_percent_of_the_mean_size": 11.3, "mean_absolute_difference_in_changes_between_members_as_percent_of_their_mean_size": 48.0}, "ωB97M-V in C-PCM against ωB97M-V": {"on_each_member's_sign": {"agree": 4, "disagree": 0}, "on_each_pair's_order": {"agree": 4, "disagree": 0, "too_close_to_tell": 2}, "mean_difference": -0.275, "mean_absolute_difference_as_percent_of_the_mean_size": 12.8, "mean_absolute_difference_in_changes_between_members_as_percent_of_their_mean_size": 64.2}}}, {"quantity": "the path's highest free energy above the separate reactants at 25 °C, in kJ/mol", "methods_and_checks": ["Each cluster is a free molecule, whose name gives the bond that breaks after a dash, or as atoms 1 and 2 of its SMILES, and one step's rate isn't a film's etch rate. The functionals' values are def2-TZVPD single points by PySCF 2.15.1, in SMD water unless another continuum is named, on B3LYP-D4's structures, which a learned potential proposed, and with B3LYP-D4's vibrations. Any CCSD(T) is Psi4 1.11's DLPNO, with MP2's correction to the basis limit and ωB97M-V's solvation. The separate reactants are the cluster alone, and the etchant with its waters, each at 1 mol/L but for water, which is pure. Every method's barrier is along the path whose top is the lowest found by ωB97M-V, though it may start from a minimum beside that path, and every method's highest free energy is on that same path, which needn't be the lowest by the other methods. These calculations missed their check against measurements. ωB97M-V's barriers are 13 kJ/mol (17%) off on average for molecules in water, and order 49 of 53 clearly different pairs rightly, but its differences are about as far off as the measured ones are large. Against films' etch rates it's 27 kJ/mol (30%) off for Si, Ge and their compounds, and 44 (54%) too low for metals' oxides. It orders only 24 of 35 clear pairs of films rightly, and wrongly makes nitride faster than silica in dilute HF, and Ge slower than Si in H₂O₂.", "Water's own path also runs in such a bath, so a barrier above water's doesn't mean that this etchant slows the step."], "members": [{"member": "SiH₃–GeH₃", "ωB97M-V": 52.7, "PBE0-D3(BJ)": 55.5, "r²SCAN-D4": 51.6, "LC-ωPBE-D3(BJ)": 58.7, "CCSD(T)": 58.2, "ωB97M-V in C-PCM": 45.9}, {"member": "SiH₂F–GeH₃", "ωB97M-V": 30.3, "PBE0-D3(BJ)": 31.5, "r²SCAN-D4": 30.0, "LC-ωPBE-D3(BJ)": 31.9, "CCSD(T)": 32.4, "ωB97M-V in C-PCM": 38.3}, {"member": "SiHF₂–GeH₃", "ωB97M-V": 37.4, "PBE0-D3(BJ)": 41.9, "r²SCAN-D4": 36.0, "LC-ωPBE-D3(BJ)": 41.8, "CCSD(T)": 45.6, "ωB97M-V in C-PCM": 39.8}, {"member": "SiF₃–GeH₃", "ωB97M-V": 42.0, "PBE0-D3(BJ)": 44.5, "r²SCAN-D4": 38.2, "LC-ωPBE-D3(BJ)": 46.3, "CCSD(T)": 46.8, "ωB97M-V in C-PCM": 45.0}], "agreement": {"margin": 4.0, "all methods": {"on_each_member's_sign": {"agree": 4, "disagree": 0}, "on_each_pair's_order": {"agree": 3, "disagree": 0, "too_close_to_tell": 3}}, "PBE0-D3(BJ) against ωB97M-V": {"on_each_member's_sign": {"agree": 4, "disagree": 0}, "on_each_pair's_order": {"agree": 5, "disagree": 0, "too_close_to_tell": 1}, "mean_difference": 2.75, "mean_absolute_difference_as_percent_of_the_mean_size": 6.8, "mean_absolute_difference_in_changes_between_members_as_percent_of_their_mean_size": 14.2}, "r²SCAN-D4 against ωB97M-V": {"on_each_member's_sign": {"agree": 4, "disagree": 0}, "on_each_pair's_order": {"agree": 5, "disagree": 0, "too_close_to_tell": 1}, "mean_difference": -1.65, "mean_absolute_difference_as_percent_of_the_mean_size": 4.1, "mean_absolute_difference_in_changes_between_members_as_percent_of_their_mean_size": 15.0}, "LC-ωPBE-D3(BJ) against ωB97M-V": {"on_each_member's_sign": {"agree": 4, "disagree": 0}, "on_each_pair's_order": {"agree": 6, "disagree": 0}, "mean_difference": 4.07, "mean_absolute_difference_as_percent_of_the_mean_size": 10.0, "mean_absolute_difference_in_changes_between_members_as_percent_of_their_mean_size": 18.5}, "CCSD(T) against ωB97M-V": {"on_each_member's_sign": {"agree": 4, "disagree": 0}, "on_each_pair's_order": {"agree": 5, "disagree": 0, "too_close_to_tell": 1}, "mean_difference": 5.15, "mean_absolute_difference_as_percent_of_the_mean_size": 12.7, "mean_absolute_difference_in_changes_between_members_as_percent_of_their_mean_size": 26.5}, "ωB97M-V in C-PCM against ωB97M-V": {"on_each_member's_sign": {"agree": 4, "disagree": 0}, "on_each_pair's_order": {"agree": 4, "disagree": 0, "too_close_to_tell": 2}, "mean_difference": 1.65, "mean_absolute_difference_as_percent_of_the_mean_size": 12.4, "mean_absolute_difference_in_changes_between_members_as_percent_of_their_mean_size": 62.7}}}]}